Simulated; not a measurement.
{"material": "amorphous Si₆₅Y₂₂La₁₃ oxide", "family": "silicate, aluminate and oxynitride glasses", "design": {"Al": 0, "Mg": 0, "Sr": 0, "La": 13, "Y": 22, "Sc": 0, "Ta": 0, "Ti": 0, "nitrogen": 0}, "nominal_atomic_percent": {"Si": 23.01, "Y": 7.79, "La": 4.6, "O": 64.6}, "method": "One small cell of this glass, which a learned potential quenched from the melt. r²SCAN in the DFT code relaxed the atoms without spin, in a cell whose volume the potential had set, and HSE06 was run on the result. A gap lies between a cell's highest filled and lowest empty levels at Γ, so tail and defect states count. The formation energy is from the elements' crystals and O₂ and N₂ molecules, with no correction. The quench is many orders of magnitude faster than any real melt's, and the glass has no hydrogen or pores, so a deposited film may be denser or lighter. This composition may crystallise or unmix when it is really melted.", "check_against_measurements": "None of these values has been checked against measurements.", "atoms_in_the_cell": {"La": 4, "O": 51, "Si": 18, "Y": 6}, "shows_crystalline_order": false, "formation_energy_ev_per_atom": -3.232, "r2scan_gap_ev": 4.642, "hse06_gap_ev": 6.011, "relaxation": {"converged": true, "steps": 8, "energy_change_ev": -0.092, "largest_force_left_ev_per_angstrom": 0.04}, "structure_from_the_learned_potential": {"cubic_cell_side_angstrom": 10.46, "positions_angstrom": {"La": [[6.689, 5.094, 1.781], [7.237, 2.362, 8.576], [3.39, 6.705, 1.626], [0.546, 4.513, 7.069]], "O": [[3.01, 0.517, 8.151], [2.044, 1.349, 3.037], [7.869, 8.535, 0.057], [0.856, 5.037, 9.6], [3.974, 9.734, 5.975], [7.088, 0.887, 3.771], [3.128, 8.238, 3.882], [5.275, 1.487, 6.847], [6.23, 4.686, 8.015], [0.116, 9.476, 7.475], [2.5, 3.104, 10.239], [1.712, 0.454, 0.379], [6.531, 10.021, 1.715], [2.746, 1.571, 5.756], [2.483, 5.658, 5.246], [9.784, 5.44, 5.148], [8.229, 2.106, 6.302], [3.627, 10.102, 1.804], [10.163, 7.444, 9.756], [8.587, 9.23, 3.11], [0.176, 2.135, 7.384], [4.59, 5.443, 3.399], [4.483, 6.594, 7.113], [4.561, 1.589, 3.928], [1.112, 9.436, 2.557], [0.112, 3.016, 5.013], [7.719, 3.097, 0.47], [0.947, 8.619, 5.14], [8.351, 5.994, 0.641], [4.56, 4.798, 0.444], [8.888, 1.068, 1.808], [4.984, 2.416, 9.748], [6.369, 8.577, 4.49], [2.848, 3.569, 4.047], [8.835, 8.496, 5.595], [4.731, 4.277, 5.847], [7.427, 5.906, 6.151], [2.311, 7.275, 10.2], [3.705, 4.318, 8.337], [7.854, 6.8, 8.61], [10.031, 0.413, 5.325], [10.438, 3.014, 0.767], [5.683, 7.492, 1.297], [1.705, 4.763, 1.654], [9.149, 1.35, 9.648], [7.49, 4.208, 4.076], [8.017, 6.716, 3.72], [1.374, 6.726, 7.737], [1.093, 6.858, 3.056], [8.781, 4.398, 7.92], [5.427, 9.467, 9.895]], "Si": [[10.152, 9.375, 5.944], [3.824, 0.715, 6.726], [8.21, 5.485, 4.791], [9.033, 2.161, 0.608], [1.223, 3.976, 0.362], [8.588, 7.158, 10.04], [1.505, 8.282, 3.622], [4.758, 5.06, 7.337], [6.342, 8.805, 0.575], [3.759, 4.844, 4.621], [4.004, 3.713, 9.855], [1.093, 6.714, 9.345], [2.062, 0.123, 1.929], [3.016, 1.952, 4.196], [9.837, 1.908, 5.947], [7.911, 8.281, 4.26], [7.835, 0.113, 2.593], [7.656, 5.511, 7.695]], "Y": [[4.868, 9.787, 3.737], [6.407, 2.407, 5.032], [0.66, 0.555, 8.821], [0.842, 4.753, 3.677], [2.904, 7.754, 6.307], [3.969, 0.485, 10.137]]}}, "structure_relaxed_by_dft": {"cubic_cell_side_angstrom": 10.46, "positions_angstrom": {"La": [[6.68, 5.147, 1.755], [7.215, 2.312, 8.59], [3.374, 6.724, 1.572], [0.547, 4.499, 7.068]], "O": [[2.987, 0.542, 8.17], [2.048, 1.323, 3.071], [7.881, 8.54, 0.038], [0.853, 5.063, 9.604], [3.954, 9.764, 5.999], [7.105, 0.88, 3.805], [3.145, 8.219, 3.903], [5.264, 1.513, 6.873], [6.225, 4.634, 7.995], [0.155, 9.474, 7.475], [2.476, 3.11, 10.216], [1.692, 0.459, 0.415], [6.572, 10.031, 1.727], [2.749, 1.614, 5.775], [2.469, 5.647, 5.262], [9.788, 5.445, 5.159], [8.231, 2.109, 6.296], [3.628, 10.092, 1.82], [10.131, 7.434, 9.689], [8.619, 9.248, 3.135], [0.181, 2.095, 7.375], [4.553, 5.455, 3.388], [4.492, 6.56, 7.114], [4.561, 1.581, 3.948], [1.14, 9.404, 2.57], [0.081, 3.015, 5.006], [7.705, 3.077, 0.455], [0.962, 8.594, 5.158], [8.35, 5.994, 0.627], [4.531, 4.826, 0.394], [8.902, 1.102, 1.837], [4.969, 2.409, 9.784], [6.401, 8.584, 4.506], [2.838, 3.573, 4.025], [8.85, 8.488, 5.621], [4.734, 4.269, 5.809], [7.416, 5.863, 6.143], [2.276, 7.347, 10.164], [3.707, 4.273, 8.3], [7.794, 6.779, 8.608], [10.023, 0.399, 5.322], [10.42, 3.033, 0.745], [5.696, 7.522, 1.285], [1.705, 4.767, 1.642], [9.137, 1.317, 9.663], [7.52, 4.229, 4.024], [8.04, 6.734, 3.724], [1.379, 6.709, 7.717], [1.113, 6.842, 3.065], [8.782, 4.383, 7.953], [5.473, 9.525, 9.899]], "Si": [[10.173, 9.366, 5.946], [3.808, 0.749, 6.748], [8.218, 5.494, 4.782], [9.025, 2.157, 0.601], [1.214, 3.991, 0.35], [8.567, 7.155, 10.012], [1.523, 8.261, 3.646], [4.762, 5.023, 7.311], [6.37, 8.83, 0.577], [3.74, 4.85, 4.609], [3.988, 3.705, 9.836], [1.083, 6.731, 9.316], [2.067, 0.109, 1.952], [3.018, 1.961, 4.209], [9.836, 1.892, 5.938], [7.936, 8.294, 4.275], [7.861, 0.127, 2.615], [7.645, 5.482, 7.693]], "Y": [[4.876, 9.779, 3.773], [6.428, 2.428, 5.036], [0.662, 0.554, 8.831], [0.822, 4.752, 3.657], [2.921, 7.752, 6.334], [3.962, 0.477, 10.162]]}}, "run_times": ["a learned potential's quench at 7 K/ps in LAMMPS, 4 melts to a run, 4 runs (401 atoms): 3,015 to 4,634 s each on 4 vCPUs (AMD EPYC).", "a learned potential's quench of 6 small cells in LAMMPS (79 atoms): 247 s on 4 vCPUs (AMD EPYC).", "r²SCAN relaxation, 6 runs (79 to 82 atoms): 30 to 116 s each on 16 vCPUs (AMD EPYC, Intel Xeon).", "r²SCAN single point, 6 runs (79 to 82 atoms): 6 to 13 s each on 16 vCPUs (AMD EPYC, Intel Xeon).", "HSE06 single point, 6 runs (79 to 82 atoms): 16 to 27 s each on 16 vCPUs (AMD EPYC, Intel Xeon)."]}